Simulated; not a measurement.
{"formula": "Mg2RhO2(BO3)", "space_group": "Pbam", "property": "effective masses", "method": {"name": "r²SCAN without spin–orbit coupling or phonons, as the bare bands' conductivity masses, averaged over each edge's carriers at 300 K", "program": "The DFT code and BoltzTraP2 26.3.1"}, "notes": ["A carrier's mass is the harmonic mean over directions.", "The distance to the next band is the least at one k-point, among the states within 0.1 eV of the edge.", "Coordinates of k are in the reciprocal axes of the conventional cell.", "The remaining notes are on the crystal's structure and ground state.", "In our tests on compounds of Rh, Ir, Pd, Pt or Au with oxygen or a halogen, the gap in r²SCAN was typically 30 to 50% narrower than HSE06's, which may itself be too wide."], "caution": "Some of these results are doubtful; see the notes after them.", "values": {"electron_mass_mₑ": 1.2, "electron_masses_by_direction_mₑ": {"along b": 0.47, "along a": 3.4, "along c": 10}, "electron_density_of_states_mass_mₑ": 2.5, "effective_density_of_conduction_states_at_300_K_per_cm3": 9.8e+19, "conduction_bottom_at": "Γ", "distance_to_the_next_conduction_band_eV": 0.07, "hole_mass_mₑ": 4.3, "hole_masses_by_direction_mₑ": {"along c": 2.3, "along a": 5.4, "along b": 14}, "hole_density_of_states_mass_mₑ": 6.3, "effective_density_of_valence_states_at_300_K_per_cm3": 3.9e+20, "valence_top_at": "zone-boundary point k = (0, 0, 0.5)", "distance_to_the_next_valence_band_eV": 0.0}, "structure": {"cell": {"a": 9.201, "b": 12.188, "c": 3.093}, "sites": [["Mg", "2a", 0, 0, 0], ["Mg", "2d", 0, 0.5, 0.5], ["Mg", "4g", 0.0026, 0.2818, 0], ["Rh", "4h", 0.2437, 0.1114, 0.5], ["B", "4h", 0.229, 0.8595, 0.5], ["O", "4g", 0.1072, 0.1421, 0], ["O", "4g", 0.1137, 0.577, 0], ["O", "4h", 0.123, 0.358, 0.5], ["O", "4h", 0.1481, 0.9563, 0.5], ["O", "4h", 0.1498, 0.7625, 0.5]], "relaxed_in": "r²SCAN", "starting_structure": "a guess, made by putting other elements into another crystal's structure, and relaxing or resizing it with learned potentials"}, "ground_state": {"method": "r²SCAN", "program": "dft", "energy_above_hull_meV_per_atom": 0, "magnetic_order": "none"}, "notes_on_the_results": {"notes": ["HSE06 puts the valence top at Γ, so the holes' masses may differ from these.", "The gap of these bands, 1.93 eV, is well under HSE06's with spin–orbit coupling, 3.53, but HSE06 can overstate the gaps of such compounds, so either may be the nearer."], "on_the_method": {"known_error": "We have no test on bands as narrow as its holes', whose masses depend strongly on the functional, and whose real carriers often hop as small polarons."}}, "run_times": {"this_property": ["r²SCAN single point with band energies, 6 runs (36 atoms, 24 k-points): from 8 s (bands at 21 k-points) to 59 s (bands at 320 k-points) on 16 vCPUs (AMD EPYC), summing to 3.7 min.", "BoltzTraP2, band interpolation and Boltzmann transport (36 atoms, 10 bands, 516 irreducible k-points): 15 s on 4 vCPUs (Intel Xeon).", "Together these used 61 vCPU-minutes."]}}